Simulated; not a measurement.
{"material": "R-3m Bi(0001) on R-3m Al₄C₃(0001)", "family": "metals on semiconductors and insulators", "design": {"substrate": "Al4C3", "film": "Bi", "fit": 1}, "method": "One abrupt interface between two stoichiometric slabs in vacuum, at 0 K, with the film strained to the substrate. Indices are on the axes of each space group's standard setting. Each crystal was relaxed beforehand in r²SCAN+rVV10 in VASP. The learned potential PET-MAD ranked its faces and endings, and with D3 chose the arrangement, and but for magnetic metals and some other magnets set the film's thinning and inner displacements and each slab's far face, which DFT holds as they are. r²SCAN+rVV10 in our DFT code (PAW, 480 eV, dipole correction) relaxed up to 6 Å on each side of the interface, and the same atoms of each slab alone, for up to three pairs of endings. The values are those of the pair with the highest work of separation less the cost of its two cuts, which is the potential's less what the bare slabs gain in DFT. Band edges are those of the unstrained bulk crystals in HSE06, plus any spin–orbit shift from r²SCAN in VASP, lined up by the atoms' potentials in each slab's middle, and followed to the interface along any field there.", "check_against_measurements": {"summary": "The barriers were compared with published measurements on 249 pairs, whatever face was measured and with a pair's two barriers related by its measured gap, and were 0.45 eV off for electrons and 0.53 for holes (root mean square), with the largest misses on wide gaps. Their differences between two substrates under one metal beat predicting none, though for electrons only narrowly without the gaps of over 5 eV, but those between two metals on one substrate didn't: they were 0.44 eV off against 0.38, though 70% of those measured at 0.2 eV or more had the right sign. The works were compared with those of 62 pairs, mostly from liquid drops on ceramics or glass and then raised by 28% (the median by which the solid metals' calculated surface energies exceed their liquids' measured surface tensions), and were 0.76 J/m² too high on average, most of all on nitrides, SiC and diamond, and their differences were worse than predicting none (1.04 against 0.54 J/m²). The dipole is unchecked. Where two metals' barriers were calculated to differ by 0.65 eV or more, the measured difference was typically a third of that, so a ranking of metals is the calculation's, and may not hold in real contacts. The 25 electron barriers that were calculated at 0.6 eV or less, with 1.5 eV or more for holes, were 0.5 eV too low on average. About a fifth of the library was added after this comparison: most of its magnets, ordered alloys and semimetals, every crystal of over 24 atoms, and those with Pr, Nd or a noble gas. Eleven electron barriers with those metals, seven of them Cr's, were then 0.77 eV off, or 0.43 without Cr on BN, which was 2.2 eV too low. Three more were stopped unfinished.", "properties": {"electron barrier": {"bar": "missed, with an error in a change of substrate of 0.63 eV, against a bar of 0.40 and 1.31 for predicting no change", "least_change_taken_as_resolved": "0.65 eV"}, "hole barrier": {"bar": "missed, with an error in a change of substrate of 0.80 eV, against a bar of 0.40 and 1.71 for predicting no change", "least_change_taken_as_resolved": "0.8 eV"}}, "failed": {"a barrier's change between two metals on one substrate": "an error of 0.44 eV, against a bar of 0.40 and 0.38 for predicting no change", "work of separation": "an error in a change of 1.04 J/m², against a bar of 0.45 and 0.54 for predicting no change"}}, "known_limit": "Against measurements of liquid metals on crystals with a gap, this method's works of separation did worse than predicting no change. They are those of ideal, clean faces, and can be many times the measured ones, above all on diamond, SiC and nitrides. Our DFT code often warns that a k-mesh, which is shifted off Γ, lacks the crystal's symmetry. For 107 bulk crystals with that warning, the HSE06 gaps were within 0.1 eV of VASP's. Its effect on the slabs is untested.", "warnings": ["Nothing tests how far the two crystals would react in time, or whether this interface could be grown. Other faces, endings or oxygen contents can give very different values."], "caution": "Some of these results are doubtful; see the notes after them.", "substrate": {"formula": "Al4C3", "space_group": "R-3m", "lattice_lengths_A": [3.33, 3.33, 24.898], "face": "(0001)", "cells_in_the_ending": 1, "outer_planes_before_relaxing": "Al, C at 0.3 Å, Al at 2.2 Å", "on_the_relaxed_bare_face": "each element's outermost atom lies at a depth of 0.0 Å for Al and 0.2 Å for C", "hse06_gap_eV": 2.14, "r2scan_rvv10_gap_without_spin_orbit_coupling_eV": 1.67, "spin_orbit_coupling_included": false, "bare_ionisation_energy_eV": 4.65, "bare_electron_affinity_eV": 2.51}, "film": {"formula": "Bi", "space_group": "R-3m", "lattice_lengths_A": [4.524, 4.524, 12.052], "face": "(0001)", "cells_in_the_ending": 1, "outer_planes_before_relaxing": "Bi, Bi at 1.6 Å", "note": "The lattice lengths are the unstrained crystal's, and the bare levels the strained film's.", "bare_work_function_eV": 3.92}, "fit": "4 cells of Bi(0001) on 7 of Al₄C₃(0001), with [11-20] along [41-50], in 67.2 Å² and 171 atoms; the film is strained by −2.6% and −2.6% in the plane and +3.9% along its normal", "values": {"electron_barrier_eV": 1.17, "hole_barrier_eV": 0.97, "work_of_separation_J_per_m2": 0.39, "shortest_distance_across_A": 3.19, "interface_dipole_eV": 0.23}, "standard_errors": {}, "definitions": {"electron_barrier_eV": "The substrate's conduction edge less the Fermi level.", "hole_barrier_eV": "The Fermi level less the substrate's valence edge.", "work_of_separation_J_per_m2": "The energy to part the interface into two relaxed slabs, with the film still strained.", "shortest_distance_across_A": "The shortest distance between an atom of the substrate and one of the film.", "interface_dipole_eV": "How far joining raises the film's levels against the substrate's, from where a common vacuum level puts them."}, "search": ["the learned potential PET-MAD, with D3's dispersion, relaxed 32 placings, and has a work of separation of 0.40 J/m² for this one", "Al₄C₃ ends, before relaxing and in one cell of its face, in Al, C at 0.3 Å, Al at 2.2 Å", "Bi ends, before relaxing and in one cell of its face, in Bi, Bi at 1.6 Å"], "other_endings": [], "bonding": "shortest distance across 3.19 Å (Bi–Al, the film's atom first); contacts within 1.17 times their covalent radii and 0.7 Å of both atoms' shortest: none", "structure": {"cell_A": [[-1.665, 8.653, 0.0], [-6.661, -5.768, 0.0], [0.0, 0.0, 50.4]], "symbols": "Al C Al C Al C Al Al C Al C Al C Al Al C Al C Al C Al Al C Al C Al C Al Al C Al C Al C Al Al C Al C Al C Al Al C Al C Al C Al Al C Al C Al C Al Al C Al C Al C Al Al C Al C Al C Al Al C Al C Al C Al Al C Al C Al C Al Al C Al C Al C Al Al C Al C Al C Al Al C Al C Al C Al Al C Al C Al C Al Al C Al C Al C Al Al C Al C Al C Al Al C Al C Al C Al Al C Al C Al C Al Al C Al C Al C Al Bi Bi Bi Bi Bi Bi Bi Bi Bi Bi Bi Bi Bi Bi Bi Bi Bi Bi Bi Bi Bi Bi Bi Bi", "substrate_atoms": 147, "positions_from_the_learned_potential_A": [[-5.0, -0.97, 7.1], [-5.0, -2.89, 7.34], [-4.99, -2.89, 9.28], [-5.0, -0.96, 10.29], [-3.33, -1.93, 11.27], [-3.33, -1.92, 13.18], [-5.0, -0.96, 13.52], [-3.33, -1.92, 15.33], [-5.0, -0.96, 15.67], [-5.0, -0.96, 17.58], [-3.33, -1.92, 18.57], [-3.33, -0.0, 19.57], [-3.33, -0.0, 21.48], [-3.33, -1.92, 21.82], [-3.33, 5.77, 23.63], [-3.33, -1.92, 23.97], [-3.33, -1.92, 25.88], [-5.0, -2.88, 26.86], [-4.99, -0.97, 27.87], [-5.0, -0.96, 29.81], [-6.66, 0.01, 30.04], [-6.66, 1.92, 7.1], [-6.66, -0.01, 7.34], [-6.66, -0.0, 9.28], [-6.66, 1.92, 10.29], [-4.99, 0.96, 11.27], [-5.0, 0.96, 13.18], [-6.66, 1.92, 13.52], [-5.0, 0.96, 15.33], [-6.66, 1.92, 15.67], [-6.66, 1.92, 17.58], [-5.0, 0.96, 18.57], [-5.0, 2.88, 19.57], [-5.0, 2.88, 21.48], [-5.0, 0.96, 21.82], [-3.33, 0.0, 23.63], [-5.0, 0.96, 23.97], [-5.0, 0.97, 25.88], [-6.66, 0.0, 26.87], [-6.67, 1.93, 27.87], [-6.67, 1.93, 29.81], [-0.01, 0.0, 30.09], [-3.33, 1.92, 7.1], [-3.33, -0.01, 7.34], [-3.33, -0.0, 9.28], [-3.33, 1.92, 10.29], [-1.66, 0.96, 11.27], [-1.67, 0.96, 13.18], [-3.33, 1.92, 13.52], [-1.67, 0.96, 15.33], [-3.33, 1.92, 15.67], [-3.33, 1.92, 17.58], [-1.67, 0.96, 18.57], [-1.67, 2.88, 19.57], [-1.67, 2.88, 21.48], [-1.67, 0.96, 21.82], [-0.0, 0.0, 23.63], [-1.67, 0.96, 23.97], [-1.66, 0.97, 25.88], [-3.33, 0.01, 26.87], [-3.32, 1.93, 27.87], [-3.33, 1.93, 29.81], [-4.99, 2.89, 30.03], [-5.0, 4.8, 7.1], [-5.0, 2.88, 7.34], [-4.99, 2.88, 9.28], [-5.0, 4.8, 10.29], [-3.33, 3.84, 11.27], [-3.33, 3.85, 13.18], [-5.0, 4.81, 13.52], [-3.33, 3.85, 15.33], [-5.0, 4.81, 15.67], [-5.0, 4.81, 17.58], [-3.33, 3.85, 18.57], [-3.33, 5.77, 19.57], [-3.33, 5.77, 21.48], [-3.33, 3.85, 21.82], [-1.67, 2.88, 23.63], [-3.33, 3.85, 23.97], [-3.33, 3.85, 25.88], [-5.0, 2.89, 26.87], [-5.0, 4.81, 27.86], [-4.99, 4.81, 29.8], [-4.99, -2.89, 30.1], [-6.66, -3.85, 7.1], [-1.67, 8.65, 7.34], [-8.32, 2.88, 9.28], [-6.66, -3.85, 10.29], [-6.66, 3.84, 11.27], [-6.66, 3.85, 13.18], [-6.66, -3.85, 13.52], [-6.66, 3.85, 15.33], [-6.66, -3.85, 15.67], [-6.66, -3.85, 17.58], [-6.66, 3.85, 18.57], [-5.0, -2.88, 19.57], [-5.0, -2.88, 21.48], [-6.66, 3.85, 21.82], [-5.0, 2.88, 23.63], [-6.66, 3.85, 23.97], [-6.67, 3.85, 25.88], [-6.66, -5.76, 26.86], [-6.66, -3.84, 27.89], [-6.66, -3.84, 29.83], [-1.67, 2.9, 30.1], [-1.67, 4.8, 7.1], [-1.67, 2.88, 7.34], [-1.66, 2.88, 9.28], [-1.67, 4.8, 10.29], [-6.66, -1.93, 11.27], [-6.66, -1.92, 13.18], [-1.67, 4.81, 13.52], [-6.66, -1.92, 15.33], [-1.67, 4.81, 15.67], [-1.67, 4.81, 17.58], [-6.66, -1.92, 18.57], [-6.66, -0.0, 19.57], [-6.66, -0.0, 21.48], [-6.66, -1.92, 21.82], [-5.0, -2.88, 23.63], [-6.66, -1.92, 23.97], [-6.66, -1.92, 25.88], [-1.67, 2.89, 26.87], [-1.66, 4.8, 27.86], [-1.67, 4.82, 29.8], [-3.33, 5.77, 30.01], [-1.67, -0.97, 7.1], [-3.33, 5.76, 7.34], [-3.33, 5.76, 9.28], [-1.67, -0.96, 10.29], [-1.66, 6.73, 11.27], [-1.67, 6.73, 13.18], [-1.67, -0.96, 13.52], [-1.67, 6.73, 15.33], [-1.67, -0.96, 15.67], [-1.67, -0.96, 17.58], [-1.67, 6.73, 18.57], [-0.0, -0.0, 19.57], [-0.0, -0.0, 21.48], [-1.67, 6.73, 21.82], [-6.66, 0.0, 23.63], [-1.67, 6.73, 23.97], [-1.66, 6.73, 25.88], [-3.33, 5.77, 26.86], [-1.66, -0.95, 27.86], [-1.67, -0.96, 29.8], [-3.33, 0.0, 30.04], [-6.67, 2.89, 43.3], [-4.18, 3.38, 41.64], [-5.0, 0.96, 39.04], [-6.67, 2.88, 37.38], [-3.32, -0.93, 34.75], [-5.0, 0.95, 33.06], [-5.84, -1.43, 43.3], [-3.34, -0.95, 41.64], [-4.17, -3.37, 39.04], [-5.83, -1.44, 37.38], [-4.21, 3.35, 34.74], [-4.25, -3.33, 33.18], [-3.34, 5.78, 43.3], [-7.51, 0.49, 41.64], [-1.67, 3.84, 39.04], [-3.34, 5.77, 37.38], [-6.67, -3.84, 34.92], [-1.66, 3.75, 33.17], [-2.51, 1.45, 43.3], [-6.67, -3.83, 41.64], [-0.84, -0.48, 39.04], [-2.51, 1.44, 37.39], [-7.47, 0.44, 34.74], [-0.77, -0.42, 33.18]], "relaxed_positions_A": [[-5.0, -0.97, 7.1], [-5.0, -2.89, 7.34], [-4.99, -2.89, 9.28], [-5.0, -0.96, 10.29], [-3.33, -1.93, 11.27], [-3.33, -1.92, 13.18], [-5.0, -0.96, 13.52], [-3.33, -1.92, 15.33], [-5.0, -0.96, 15.67], [-5.0, -0.96, 17.58], [-3.33, -1.92, 18.57], [-3.33, 0.0, 19.57], [-3.33, 0.0, 21.48], [-3.33, -1.92, 21.82], [-3.33, 5.77, 23.63], [-3.33, -1.92, 23.97], [-3.33, -1.92, 25.88], [-5.0, -2.88, 26.87], [-5.0, -0.97, 27.88], [-5.0, -0.96, 29.82], [-6.66, 0.01, 30.04], [-6.66, 1.92, 7.1], [-6.66, -0.01, 7.34], [-6.66, -0.0, 9.28], [-6.66, 1.92, 10.29], [-4.99, 0.96, 11.27], [-5.0, 0.96, 13.18], [-6.66, 1.92, 13.52], [-5.0, 0.96, 15.33], [-6.66, 1.92, 15.67], [-6.66, 1.92, 17.58], [-5.0, 0.96, 18.57], [-5.0, 2.88, 19.57], [-5.0, 2.88, 21.48], [-5.0, 0.96, 21.82], [-3.33, 0.0, 23.63], [-5.0, 0.96, 23.97], [-5.0, 0.96, 25.89], [-6.66, 0.0, 26.87], [-6.67, 1.93, 27.88], [-6.66, 1.93, 29.82], [-0.01, 0.0, 30.09], [-3.33, 1.92, 7.1], [-3.33, -0.01, 7.34], [-3.33, -0.0, 9.28], [-3.33, 1.92, 10.29], [-1.66, 0.96, 11.27], [-1.67, 0.96, 13.18], [-3.33, 1.92, 13.52], [-1.67, 0.96, 15.33], [-3.33, 1.92, 15.67], [-3.33, 1.92, 17.58], [-1.67, 0.96, 18.57], [-1.67, 2.88, 19.57], [-1.67, 2.88, 21.48], [-1.67, 0.96, 21.82], [0.0, 0.0, 23.63], [-1.67, 0.96, 23.97], [-1.66, 0.97, 25.88], [-3.33, 0.0, 26.87], [-3.32, 1.93, 27.88], [-3.33, 1.92, 29.82], [-4.99, 2.89, 30.04], [-5.0, 4.8, 7.1], [-5.0, 2.88, 7.34], [-4.99, 2.88, 9.28], [-5.0, 4.8, 10.29], [-3.33, 3.84, 11.27], [-3.33, 3.85, 13.18], [-5.0, 4.81, 13.52], [-3.33, 3.85, 15.33], [-5.0, 4.81, 15.67], [-5.0, 4.81, 17.58], [-3.33, 3.85, 18.57], [-3.33, 5.77, 19.57], [-3.33, 5.77, 21.48], [-3.33, 3.85, 21.82], [-1.67, 2.88, 23.63], [-3.33, 3.85, 23.97], [-3.33, 3.85, 25.88], [-5.0, 2.88, 26.87], [-5.0, 4.81, 27.87], [-4.99, 4.81, 29.8], [-5.0, -2.89, 30.09], [-6.66, -3.85, 7.1], [-1.67, 8.65, 7.34], [-8.32, 2.88, 9.28], [-6.66, -3.85, 10.29], [-6.66, 3.84, 11.27], [-6.66, 3.85, 13.18], [-6.66, -3.85, 13.52], [-6.66, 3.85, 15.33], [-6.66, -3.85, 15.67], [-6.66, -3.85, 17.58], [-6.66, 3.85, 18.57], [-5.0, -2.88, 19.57], [-5.0, -2.88, 21.48], [-6.66, 3.85, 21.82], [-5.0, 2.88, 23.63], [-6.66, 3.85, 23.97], [-6.67, 3.85, 25.88], [-6.66, -5.77, 26.87], [-6.66, -3.84, 27.89], [-6.66, -3.84, 29.83], [-1.66, 2.89, 30.09], [-1.67, 4.8, 7.1], [-1.67, 2.88, 7.34], [-1.66, 2.88, 9.28], [-1.67, 4.8, 10.29], [-6.66, -1.93, 11.27], [-6.66, -1.92, 13.18], [-1.67, 4.81, 13.52], [-6.66, -1.92, 15.33], [-1.67, 4.81, 15.67], [-1.67, 4.81, 17.58], [-6.66, -1.92, 18.57], [-6.66, 0.0, 19.57], [-6.66, 0.0, 21.48], [-6.66, -1.92, 21.82], [-5.0, -2.88, 23.63], [-6.66, -1.92, 23.97], [-6.66, -1.93, 25.88], [-1.66, 2.88, 26.87], [-1.66, 4.8, 27.87], [-1.67, 4.82, 29.8], [-3.33, 5.77, 30.02], [-1.67, -0.97, 7.1], [-3.33, 5.76, 7.34], [-3.33, 5.76, 9.28], [-1.67, -0.96, 10.29], [-1.66, 6.73, 11.27], [-1.67, 6.73, 13.18], [-1.67, -0.96, 13.52], [-1.67, 6.73, 15.33], [-1.67, -0.96, 15.67], [-1.67, -0.96, 17.58], [-1.67, 6.73, 18.57], [0.0, 0.0, 19.57], [0.0, 0.0, 21.48], [-1.67, 6.73, 21.82], [-6.66, 0.0, 23.63], [-1.67, 6.73, 23.97], [-1.66, 6.73, 25.88], [-3.33, 5.77, 26.87], [-1.66, -0.96, 27.87], [-1.67, -0.96, 29.8], [-3.33, -0.0, 30.04], [-6.66, 2.94, 43.33], [-4.16, 3.42, 41.67], [-4.99, 1.01, 39.07], [-6.65, 2.91, 37.41], [-3.31, -0.94, 34.78], [-5.0, 0.93, 33.08], [-5.82, -1.39, 43.33], [-3.33, -0.9, 41.67], [-4.15, -3.32, 39.07], [-5.82, -1.41, 37.41], [-4.22, 3.35, 34.78], [-4.27, -3.35, 33.18], [-3.33, 5.82, 43.33], [-7.49, 0.54, 41.67], [-1.66, 3.89, 39.07], [-3.33, 5.8, 37.4], [-6.67, -3.85, 34.97], [-1.67, 3.72, 33.18], [-2.49, 1.5, 43.33], [-6.66, -3.79, 41.67], [-0.82, -0.44, 39.07], [-2.5, 1.48, 37.41], [-7.48, 0.42, 34.77], [-0.76, -0.43, 33.18]], "largest_force_eV_per_A": 0.039}, "notes_on_the_results": {"warnings": ["Bi has few states at its Fermi level, which its faces, strain or doping can therefore move, and it's calculated without spin–orbit coupling."]}, "run_times": ["structure search with the learned potential PET-MAD and D3 (171 atoms): 270 s on 16 vCPUs (AMD EPYC).", "r²SCAN+rVV10 potentials and edges of a bulk crystal in our DFT code (7 atoms): 5 s on 16 vCPUs (AMD EPYC).", "HSE06 band edges of a bulk crystal in our DFT code (7 atoms): 17 s on 16 vCPUs (AMD EPYC).", "r²SCAN+rVV10 relaxation of a slab in our DFT code, 3 runs (24 to 171 atoms): 17 to 258 s each on 16 vCPUs (AMD EPYC, Intel Xeon).", "r²SCAN+rVV10 single point of a slab in our DFT code (171 atoms): 369 s on 60 vCPUs (AMD EPYC).", "r²SCAN+rVV10 single point of a slab in our DFT code, 2 runs (24 to 147 atoms): 202 to 508 s each on 16 vCPUs (Intel Xeon)."]}